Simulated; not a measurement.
{"material": "P-6m2 WN(0001) on P-3m1 Mg₃Nb₆O₁₁(11-20)", "family": "metals on semiconductors and insulators", "design": {"substrate": "Mg3Nb6O11", "film": "WN", "fit": 1}, "method": "One abrupt interface between two stoichiometric slabs in vacuum, at 0 K, with the film strained to the substrate. Indices are on the axes of each space group's standard setting. Each crystal was relaxed beforehand in r²SCAN+rVV10 in VASP. The learned potential PET-MAD ranked its faces and endings, and with D3 chose the arrangement, and but for magnetic metals and some other magnets set the film's thinning and inner displacements and each slab's far face, which DFT holds as they are. r²SCAN+rVV10 in our DFT code (PAW, 480 eV, dipole correction) relaxed up to 6 Å on each side of the interface, and the same atoms of each slab alone, for up to three pairs of endings. The values are those of the pair with the highest work of separation less the cost of its two cuts, which is the potential's less what the bare slabs gain in DFT. Band edges are those of the unstrained bulk crystals in HSE06, plus any spin–orbit shift from r²SCAN in VASP, lined up by the atoms' potentials in each slab's middle, and followed to the interface along any field there.", "check_against_measurements": {"summary": "The barriers were compared with published measurements on 249 pairs, whatever face was measured and with a pair's two barriers related by its measured gap, and were 0.45 eV off for electrons and 0.53 for holes (root mean square), with the largest misses on wide gaps. Their differences between two substrates under one metal beat predicting none, though for electrons only narrowly without the gaps of over 5 eV, but those between two metals on one substrate didn't: they were 0.44 eV off against 0.38, though 70% of those measured at 0.2 eV or more had the right sign. The works were compared with those of 62 pairs, mostly from liquid drops on ceramics or glass and then raised by 28% (the median by which the solid metals' calculated surface energies exceed their liquids' measured surface tensions), and were 0.76 J/m² too high on average, most of all on nitrides, SiC and diamond, and their differences were worse than predicting none (1.04 against 0.54 J/m²). The dipole is unchecked. Where two metals' barriers were calculated to differ by 0.65 eV or more, the measured difference was typically a third of that, so a ranking of metals is the calculation's, and may not hold in real contacts. The 25 electron barriers that were calculated at 0.6 eV or less, with 1.5 eV or more for holes, were 0.5 eV too low on average. About a fifth of the library was added after this comparison: most of its magnets, ordered alloys and semimetals, every crystal of over 24 atoms, and those with Pr, Nd or a noble gas. Eleven electron barriers with those metals, seven of them Cr's, were then 0.77 eV off, or 0.43 without Cr on BN, which was 2.2 eV too low. Three more were stopped unfinished.", "properties": {"electron barrier": {"bar": "missed, with an error in a change of substrate of 0.63 eV, against a bar of 0.40 and 1.31 for predicting no change", "least_change_taken_as_resolved": "0.65 eV"}, "hole barrier": {"bar": "missed, with an error in a change of substrate of 0.80 eV, against a bar of 0.40 and 1.71 for predicting no change", "least_change_taken_as_resolved": "0.8 eV"}}, "failed": {"a barrier's change between two metals on one substrate": "an error of 0.44 eV, against a bar of 0.40 and 0.38 for predicting no change", "work of separation": "an error in a change of 1.04 J/m², against a bar of 0.45 and 0.54 for predicting no change"}}, "known_limit": "Against measurements of liquid metals on crystals with a gap, this method's works of separation did worse than predicting no change. They are those of ideal, clean faces, and can be many times the measured ones, above all on diamond, SiC and nitrides.", "warnings": ["Nothing tests how far the two crystals would react in time, or whether this interface could be grown. Other faces, endings or oxygen contents can give very different values."], "caution": "Some of these results are doubtful; see the notes after them.", "substrate": {"formula": "Mg3Nb6O11", "space_group": "P-3m1", "lattice_lengths_A": [6.031, 6.031, 7.445], "face": "(11-20)", "cells_in_the_ending": 1, "outer_planes_before_relaxing": "Nb₂O₃, Mg₃Nb₂O₅ at 1.6 Å (the cut goes through a plane of Nb₄O₆, and leaves it partly filled, with Nb₂O₃)", "on_the_relaxed_bare_face": "each element's outermost atom lies at a depth of 0.0 Å for O, 0.3 Å for Nb and 1.3 Å for Mg", "hse06_gap_eV": 1.18, "r2scan_rvv10_gap_without_spin_orbit_coupling_eV": 0.48, "spin_orbit_coupling_included": true, "bare_ionisation_energy_eV": 4.0, "bare_electron_affinity_eV": 2.82}, "film": {"formula": "WN", "space_group": "P-6m2", "lattice_lengths_A": [2.845, 2.845, 2.888], "face": "(0001)", "cells_in_the_ending": 1, "outer_planes_before_relaxing": "N, W at 1.4 Å, N at 2.9 Å", "on_the_relaxed_bare_face": "each element's outermost atom lies at a depth of 0.0 Å for N and 1.1 Å for W", "note": "The lattice lengths are the unstrained crystal's, and the bare levels the strained film's.", "bare_work_function_eV": 7.08}, "fit": "11 cells of WN(0001) on 1 of Mg₃Nb₆O₁₁(11-20), with [41-50] along [0001], in 77.8 Å² and 248 atoms; the film is strained by +3.5% and −2.5% in the plane and −0.2% along its normal", "values": {"electron_barrier_eV": 0.58, "hole_barrier_eV": 0.6, "work_of_separation_J_per_m2": 2.52, "shortest_distance_across_A": 2.1, "interface_dipole_eV": 3.68}, "standard_errors": {"work_of_separation_J_per_m2": 0.06, "electron_barrier_eV": 0.09, "hole_barrier_eV": 0.09, "interface_dipole_eV": 0.14, "shortest_distance_across_A": 0.04}, "definitions": {"electron_barrier_eV": "The substrate's conduction edge less the Fermi level.", "hole_barrier_eV": "The Fermi level less the substrate's valence edge.", "work_of_separation_J_per_m2": "The energy to part the interface into two relaxed slabs, with the film still strained.", "shortest_distance_across_A": "The shortest distance between an atom of the substrate and one of the film.", "interface_dipole_eV": "How far joining raises the film's levels against the substrate's, from where a common vacuum level puts them.", "standard_errors": "Rough allowances for tied endings, a field in a slab, charge in r²SCAN's bands or a semimetal's gap on the k-mesh. They aren't statistical, and leave out the method's own error."}, "search": ["the learned potential PET-MAD, with D3's dispersion, relaxed 128 placings of 4 pairs of endings, and has a work of separation of 2.30 J/m² for this one", "Mg₃Nb₆O₁₁ ends, before relaxing and in one cell of its face, in Nb₂O₃, Mg₃Nb₂O₅ at 1.6 Å (the cut goes through a plane of Nb₄O₆, and leaves it partly filled, with Nb₂O₃)", "WN ends, before relaxing and in one cell of its face, in N, W at 1.4 Å, N at 2.9 Å"], "other_endings": ["in the same DFT with Mg₃Nb₆O₁₁ ending in Nb₂O₃, Mg₃Nb₂O₅ at 1.5 Å, Nb₄O₆ at 3.0 Å (the cut goes through a plane of Nb₄O₆, and leaves it partly filled, with Nb₂O₃) and WN ending in W, N at 1.4 Å, W at 2.9 Å, which ranks 0.23 J/m² behind: electron barrier 0.59 eV, hole barrier 0.59 eV, dipole +1.82 eV and work of separation 2.51 J/m², with a bare ionisation energy of 4.08 eV for Mg₃Nb₆O₁₁, a bare work function of 5.31 eV for WN and W–O nearest across (its joined cell's furthest atom, of O, moved 0.43 Å; less sure, for states deep in a bare slab's gap)", "in the same DFT with Mg₃Nb₆O₁₁ ending in Nb₂O₃, Mg₃Nb₂O₅ at 1.5 Å, Nb₄O₆ at 3.0 Å (the cut goes through a plane of Nb₄O₆, and leaves it partly filled, with Nb₂O₃), which ranks 0.33 J/m² behind: electron barrier 0.77 eV, hole barrier 0.41 eV, dipole +3.40 eV and work of separation 2.39 J/m², with a bare ionisation energy of 4.08 eV for Mg₃Nb₆O₁₁ and N–Nb nearest across (its joined cell's furthest atom, of O, moved 1.32 Å; less sure, for states deep in a bare slab's gap and a rearranged joined cell)", "another pair of endings ties with the first, in this ranking or in the potential's alone, so its values could have come first"], "bonding": "shortest distance across 2.10 Å (N–Mg, the film's atom first); contacts within 1.17 times their covalent radii and 0.7 Å of both atoms' shortest: N–Mg 1.3 per nm² at 2.10 Å, N–Nb 9.0 per nm² at 2.12–2.39 Å", "structure": {"cell_A": [[7.445, 0.0, 0.0], [0.0, 10.446, 0.0], [0.0, 0.0, 50.4]], "symbols": "Nb O O O Nb Mg Mg Mg Nb Nb O O O O O Nb Nb O O O O O O Nb Nb Mg Mg Mg Nb Nb O O O O O Nb Nb O O O O O O Nb Nb Mg Mg Mg Nb Nb O O O O O Nb Nb O O O O O O Nb Nb Mg Mg Mg Nb Nb O O O O O Nb Nb O O O O O O Nb Nb Mg Mg Mg Nb Nb O O O O O Nb Nb O O O O O O Nb Nb Mg Mg Mg Nb Nb O O O O O Nb Nb O O O O O O Nb Nb Mg Mg Mg Nb Nb O O O O O Nb Nb O O O O O O Nb Nb Mg Mg Mg Nb Nb O O O O O Nb O O O Nb W N W N W N W N W N W N W N W N W N W N W N W N W N W N W N W N W N W N W N W N W N W N W N W N W N W N W N W N W N W N W N W N W N W N W N W N W N W N W N W N W N W N W N W N", "substrate_atoms": 160, "positions_from_the_learned_potential_A": [[2.56, 0.9, 7.94], [1.52, 9.88, 7.54], [3.36, 2.79, 7.51], [5.85, 6.06, 7.73], [4.48, 4.55, 7.94], [7.36, 5.34, 9.02], [6.63, 1.85, 9.19], [0.65, 8.72, 8.91], [2.54, 3.37, 9.34], [5.04, 6.98, 9.25], [1.06, 1.83, 8.92], [6.13, 8.72, 9.16], [3.89, 0.14, 9.1], [6.06, 3.67, 8.94], [1.22, 6.82, 9.04], [2.54, 6.09, 10.26], [4.82, 4.48, 10.55], [6.18, 6.08, 10.57], [1.14, 4.41, 10.35], [3.72, 2.65, 10.75], [3.63, 7.9, 10.47], [1.29, 9.65, 10.65], [6.15, 0.84, 10.72], [4.88, 9.64, 10.66], [2.51, 0.84, 10.65], [0.0, 10.44, 12.1], [6.96, 7.01, 12.15], [0.56, 3.52, 12.1], [2.59, 8.85, 12.08], [4.86, 1.6, 12.16], [1.47, 6.94, 12.02], [6.06, 3.48, 12.08], [3.67, 5.28, 12.09], [6.17, 8.82, 12.1], [1.28, 1.66, 12.09], [2.58, 0.81, 13.5], [4.86, 9.64, 13.5], [6.16, 0.82, 13.51], [1.28, 9.63, 13.51], [3.72, 7.83, 13.61], [3.72, 2.61, 13.61], [1.28, 4.41, 13.7], [6.16, 6.04, 13.7], [4.86, 4.42, 13.72], [2.58, 6.03, 13.72], [0.0, 5.22, 15.12], [6.88, 1.74, 15.12], [0.57, 8.71, 15.12], [2.58, 3.61, 15.12], [4.86, 6.84, 15.12], [1.39, 1.74, 15.12], [6.05, 8.71, 15.12], [3.72, 0.0, 15.12], [6.16, 3.59, 15.12], [1.28, 6.85, 15.12], [2.58, 6.03, 16.51], [4.86, 4.42, 16.51], [6.16, 6.04, 16.53], [1.28, 4.41, 16.53], [3.72, 2.61, 16.62], [3.72, 7.83, 16.62], [1.28, 9.63, 16.72], [6.16, 0.82, 16.72], [4.86, 9.64, 16.73], [2.58, 0.81, 16.73], [0.0, 0.0, 18.13], [6.88, 6.96, 18.13], [0.57, 3.48, 18.13], [2.58, 8.83, 18.13], [4.86, 1.61, 18.13], [1.39, 6.96, 18.13], [6.05, 3.48, 18.13], [3.72, 5.22, 18.13], [6.16, 8.82, 18.13], [1.28, 1.63, 18.13], [2.58, 0.81, 19.53], [4.86, 9.64, 19.53], [6.16, 0.82, 19.54], [1.28, 9.63, 19.54], [3.72, 7.83, 19.64], [3.72, 2.61, 19.64], [1.28, 4.41, 19.74], [6.16, 6.04, 19.74], [4.86, 4.42, 19.75], [2.58, 6.03, 19.75], [0.0, 5.22, 21.15], [6.88, 1.74, 21.15], [0.57, 8.71, 21.15], [2.58, 3.61, 21.15], [4.86, 6.84, 21.15], [1.39, 1.74, 21.15], [6.05, 8.71, 21.15], [3.72, 0.0, 21.15], [6.16, 3.59, 21.15], [1.28, 6.85, 21.15], [2.58, 6.03, 22.55], [4.86, 4.42, 22.55], [6.16, 6.04, 22.56], [1.28, 4.41, 22.56], [3.72, 2.61, 22.66], [3.72, 7.83, 22.66], [1.28, 9.63, 22.75], [6.16, 0.82, 22.75], [4.86, 9.64, 22.77], [2.58, 0.81, 22.77], [0.0, 0.0, 24.16], [6.88, 6.96, 24.16], [0.57, 3.48, 24.16], [2.58, 8.83, 24.16], [4.86, 1.61, 24.16], [1.39, 6.96, 24.16], [6.05, 3.48, 24.16], [3.72, 5.22, 24.16], [6.16, 8.82, 24.16], [1.28, 1.63, 24.16], [2.58, 0.81, 25.56], [4.86, 9.64, 25.56], [6.16, 0.82, 25.58], [1.28, 9.63, 25.58], [3.72, 7.83, 25.67], [3.72, 2.61, 25.67], [1.28, 4.41, 25.77], [6.16, 6.04, 25.77], [4.86, 4.42, 25.78], [2.58, 6.03, 25.78], [7.42, 5.22, 27.18], [6.87, 1.78, 27.2], [0.59, 8.73, 27.24], [2.55, 3.6, 27.2], [4.87, 6.82, 27.2], [1.4, 1.69, 27.18], [6.06, 8.7, 27.17], [3.7, 0.03, 27.2], [6.13, 3.6, 27.17], [1.26, 6.87, 27.12], [2.55, 6.04, 28.55], [4.83, 4.42, 28.66], [6.14, 6.01, 28.64], [1.31, 4.46, 28.45], [3.7, 2.62, 28.7], [3.63, 7.91, 28.54], [1.32, 9.64, 28.88], [6.08, 0.81, 28.72], [4.83, 9.62, 28.73], [2.45, 0.94, 28.92], [7.44, 10.37, 30.15], [7.03, 6.66, 30.34], [0.28, 3.15, 31.23], [2.77, 8.84, 30.22], [4.93, 1.65, 30.22], [1.51, 7.18, 30.17], [5.96, 3.28, 30.12], [3.57, 5.09, 30.11], [6.18, 8.67, 30.13], [1.22, 1.57, 30.19], [5.03, 9.12, 31.77], [5.96, 0.53, 31.24], [3.83, 7.49, 31.15], [0.78, 5.03, 31.0], [2.39, 5.84, 31.59], [3.02, 2.75, 42.89], [4.64, 3.05, 41.47], [3.04, 2.74, 40.1], [4.63, 3.05, 38.65], [3.03, 2.76, 37.22], [4.64, 3.05, 35.81], [3.07, 2.72, 34.33], [4.67, 2.99, 33.11], [5.06, 4.65, 42.89], [6.67, 4.95, 41.47], [5.07, 4.64, 40.1], [6.66, 4.95, 38.65], [5.07, 4.64, 37.22], [6.67, 4.95, 35.82], [5.1, 4.59, 34.32], [6.69, 4.91, 33.16], [0.32, 3.7, 42.89], [1.93, 4.0, 41.47], [0.34, 3.69, 40.1], [1.92, 4.0, 38.65], [0.32, 3.7, 37.23], [1.93, 4.0, 35.84], [0.36, 3.69, 34.34], [2.0, 4.05, 33.12], [4.38, 7.5, 42.89], [5.99, 7.8, 41.47], [4.4, 7.49, 40.1], [5.98, 7.8, 38.65], [4.39, 7.5, 37.24], [6.0, 7.78, 35.82], [4.42, 7.47, 34.36], [6.02, 7.75, 33.09], [7.09, 6.55, 42.89], [1.26, 6.85, 41.47], [7.1, 6.54, 40.1], [1.25, 6.85, 38.65], [7.09, 6.54, 37.22], [1.24, 6.86, 35.82], [7.12, 6.5, 34.29], [1.33, 6.84, 33.12], [2.35, 5.6, 42.89], [3.96, 5.9, 41.47], [2.37, 5.59, 40.1], [3.95, 5.9, 38.65], [2.35, 5.61, 37.25], [3.97, 5.89, 35.85], [2.39, 5.58, 34.45], [3.93, 5.84, 33.17], [3.7, 10.35, 42.89], [5.32, 0.2, 41.47], [3.72, 10.34, 40.1], [5.31, 0.2, 38.65], [3.7, 10.34, 37.25], [5.32, 0.21, 35.9], [3.69, 10.36, 34.46], [5.29, 0.11, 33.3], [6.41, 9.4, 42.89], [0.58, 9.7, 41.47], [6.43, 9.39, 40.1], [0.57, 9.7, 38.65], [6.42, 9.39, 37.24], [0.59, 9.7, 35.83], [6.48, 9.34, 34.4], [0.59, 9.68, 33.11], [1.67, 8.45, 42.89], [3.29, 8.75, 41.47], [1.69, 8.44, 40.1], [3.28, 8.75, 38.65], [1.67, 8.44, 37.23], [3.27, 8.74, 35.85], [1.7, 8.46, 34.32], [3.32, 8.84, 33.17], [5.73, 1.8, 42.89], [7.35, 2.1, 41.47], [5.75, 1.79, 40.1], [7.34, 2.1, 38.65], [5.74, 1.81, 37.23], [7.34, 2.11, 35.82], [5.77, 1.79, 34.34], [7.37, 2.12, 33.12], [0.99, 0.85, 42.89], [2.61, 1.15, 41.47], [1.01, 0.84, 40.1], [2.6, 1.15, 38.65], [0.99, 0.86, 37.23], [2.58, 1.17, 35.86], [1.03, 0.83, 34.32], [2.65, 1.12, 33.18]], "relaxed_positions_A": [[2.56, 0.9, 7.94], [1.52, 9.88, 7.54], [3.36, 2.79, 7.51], [5.85, 6.06, 7.73], [4.48, 4.55, 7.94], [7.36, 5.34, 9.02], [6.63, 1.85, 9.19], [0.65, 8.72, 8.91], [2.54, 3.37, 9.34], [5.04, 6.98, 9.25], [1.06, 1.83, 8.92], [6.13, 8.72, 9.16], [3.89, 0.14, 9.1], [6.06, 3.67, 8.94], [1.22, 6.82, 9.04], [2.54, 6.09, 10.26], [4.82, 4.48, 10.55], [6.18, 6.08, 10.57], [1.14, 4.41, 10.35], [3.72, 2.65, 10.75], [3.63, 7.9, 10.47], [1.29, 9.65, 10.65], [6.15, 0.84, 10.72], [4.88, 9.64, 10.66], [2.51, 0.84, 10.65], [0.0, 10.44, 12.1], [6.96, 7.01, 12.15], [0.56, 3.52, 12.1], [2.59, 8.85, 12.08], [4.86, 1.6, 12.16], [1.47, 6.94, 12.02], [6.06, 3.48, 12.08], [3.67, 5.28, 12.09], [6.17, 8.82, 12.1], [1.28, 1.66, 12.09], [2.58, 0.81, 13.5], [4.86, 9.64, 13.5], [6.16, 0.82, 13.51], [1.28, 9.63, 13.51], [3.72, 7.83, 13.61], [3.72, 2.61, 13.61], [1.28, 4.41, 13.7], [6.16, 6.04, 13.7], [4.86, 4.42, 13.72], [2.58, 6.03, 13.72], [0.0, 5.22, 15.12], [6.88, 1.74, 15.12], [0.57, 8.71, 15.12], [2.58, 3.61, 15.12], [4.86, 6.84, 15.12], [1.39, 1.74, 15.12], [6.05, 8.71, 15.12], [3.72, 0.0, 15.12], [6.16, 3.59, 15.12], [1.28, 6.85, 15.12], [2.58, 6.03, 16.51], [4.86, 4.42, 16.51], [6.16, 6.04, 16.53], [1.28, 4.41, 16.53], [3.72, 2.61, 16.62], [3.72, 7.83, 16.62], [1.28, 9.63, 16.72], [6.16, 0.82, 16.72], [4.86, 9.64, 16.73], [2.58, 0.81, 16.73], [0.0, 0.0, 18.13], [6.88, 6.96, 18.13], [0.57, 3.48, 18.13], [2.58, 8.83, 18.13], [4.86, 1.61, 18.13], [1.39, 6.96, 18.13], [6.05, 3.48, 18.13], [3.72, 5.22, 18.13], [6.16, 8.82, 18.13], [1.28, 1.63, 18.13], [2.58, 0.81, 19.53], [4.86, 9.64, 19.53], [6.16, 0.82, 19.54], [1.28, 9.63, 19.54], [3.72, 7.83, 19.64], [3.72, 2.61, 19.64], [1.28, 4.41, 19.74], [6.16, 6.04, 19.74], [4.86, 4.42, 19.75], [2.58, 6.03, 19.75], [0.0, 5.22, 21.15], [6.88, 1.74, 21.15], [0.57, 8.71, 21.15], [2.58, 3.61, 21.15], [4.86, 6.84, 21.15], [1.39, 1.74, 21.15], [6.05, 8.71, 21.15], [3.72, 0.0, 21.15], [6.16, 3.59, 21.15], [1.28, 6.85, 21.15], [2.58, 6.03, 22.55], [4.86, 4.42, 22.55], [6.16, 6.04, 22.56], [1.28, 4.41, 22.56], [3.72, 2.61, 22.66], [3.72, 7.83, 22.66], [1.28, 9.63, 22.75], [6.16, 0.82, 22.75], [4.86, 9.64, 22.77], [2.58, 0.81, 22.77], [0.0, 0.0, 24.16], [6.88, 6.96, 24.16], [0.57, 3.48, 24.16], [2.58, 8.83, 24.16], [4.86, 1.61, 24.16], [1.39, 6.96, 24.16], [6.05, 3.48, 24.16], [3.72, 5.22, 24.16], [6.16, 8.82, 24.16], [1.28, 1.63, 24.16], [2.58, 0.81, 25.56], [4.86, 9.64, 25.56], [6.16, 0.82, 25.58], [1.28, 9.63, 25.58], [3.72, 7.83, 25.67], [3.72, 2.61, 25.67], [1.28, 4.41, 25.77], [6.16, 6.04, 25.77], [4.86, 4.42, 25.78], [2.58, 6.03, 25.78], [7.41, 5.22, 27.19], [6.9, 1.81, 27.15], [0.54, 8.8, 27.27], [2.57, 3.61, 27.19], [4.86, 6.82, 27.19], [1.45, 1.73, 27.24], [6.0, 8.69, 27.23], [3.78, 0.06, 27.16], [6.11, 3.6, 27.21], [1.26, 6.91, 27.11], [2.51, 6.04, 28.53], [4.79, 4.39, 28.66], [6.09, 6.01, 28.63], [1.29, 4.46, 28.43], [3.62, 2.61, 28.82], [3.66, 8.0, 28.41], [1.17, 9.79, 28.98], [6.35, 0.61, 28.51], [4.99, 9.8, 28.69], [2.19, 1.17, 29.13], [7.21, 10.48, 30.42], [6.84, 6.75, 30.32], [-0.04, 3.29, 31.21], [2.63, 8.75, 29.88], [4.27, 2.12, 30.94], [1.31, 7.17, 30.02], [5.67, 3.23, 30.26], [3.44, 4.98, 30.15], [6.09, 8.66, 30.14], [0.89, 1.71, 30.31], [4.62, 9.14, 31.56], [5.2, 0.48, 30.61], [3.57, 7.44, 30.99], [0.52, 5.09, 30.87], [2.14, 5.84, 31.42], [2.76, 2.78, 42.69], [4.37, 3.07, 41.26], [2.78, 2.77, 39.9], [4.36, 3.08, 38.45], [2.77, 2.76, 37.04], [4.34, 3.09, 35.56], [2.75, 2.77, 34.16], [4.33, 3.03, 32.86], [4.79, 4.68, 42.69], [6.41, 4.97, 41.26], [4.81, 4.66, 39.9], [6.39, 4.98, 38.45], [4.79, 4.65, 37.03], [6.37, 5.0, 35.59], [4.8, 4.65, 34.13], [6.38, 4.96, 32.97], [0.05, 3.73, 42.69], [1.67, 4.02, 41.26], [0.07, 3.72, 39.9], [1.66, 4.03, 38.45], [0.03, 3.72, 37.04], [1.62, 4.03, 35.64], [0.05, 3.73, 34.18], [1.68, 4.08, 32.96], [4.11, 7.53, 42.69], [5.73, 7.82, 41.26], [4.13, 7.51, 39.9], [5.72, 7.82, 38.45], [4.11, 7.51, 37.06], [5.7, 7.83, 35.61], [4.11, 7.51, 34.22], [5.68, 7.83, 32.94], [6.82, 6.58, 42.69], [0.99, 6.87, 41.26], [6.84, 6.56, 39.9], [0.98, 6.87, 38.45], [6.82, 6.57, 37.03], [0.93, 6.92, 35.6], [6.81, 6.55, 34.12], [1.03, 6.87, 32.94], [2.08, 5.63, 42.69], [3.7, 5.92, 41.26], [2.1, 5.61, 39.9], [3.69, 5.93, 38.45], [2.07, 5.62, 37.07], [3.67, 5.92, 35.65], [2.07, 5.62, 34.28], [3.63, 5.9, 33.03], [3.44, 10.38, 42.69], [5.05, 0.22, 41.26], [3.45, 10.36, 39.9], [5.04, 0.23, 38.45], [3.42, 10.37, 37.06], [5.02, 0.24, 35.65], [3.41, 10.39, 34.25], [4.99, 0.18, 33.02], [6.14, 9.43, 42.69], [0.31, 9.72, 41.26], [6.16, 9.41, 39.9], [0.3, 9.72, 38.45], [6.15, 9.41, 37.04], [0.3, 9.75, 35.59], [6.17, 9.41, 34.21], [0.28, 9.74, 32.9], [1.41, 8.48, 42.69], [3.02, 8.77, 41.26], [1.42, 8.46, 39.9], [3.01, 8.77, 38.45], [1.39, 8.46, 37.04], [2.98, 8.78, 35.64], [1.4, 8.49, 34.14], [3.04, 8.83, 33.01], [5.47, 1.83, 42.69], [7.08, 2.12, 41.26], [5.48, 1.82, 39.9], [7.07, 2.13, 38.45], [5.45, 1.83, 37.03], [7.04, 2.14, 35.6], [5.47, 1.81, 34.15], [7.06, 2.14, 32.94], [0.73, 0.88, 42.69], [2.34, 1.17, 41.26], [0.75, 0.87, 39.9], [2.33, 1.18, 38.45], [0.72, 0.87, 37.03], [2.29, 1.21, 35.62], [0.73, 0.88, 34.12], [2.37, 1.18, 32.97]], "largest_force_eV_per_A": 0.062}, "notes_on_the_results": {"warnings": ["The slab of Mg₃Nb₆O₁₁ carries a field, by which its levels are put 0.25 eV higher at the interface than in its middle. The values are less sure for that.", "Alone, the slab of Mg₃Nb₆O₁₁ has states deep in its gap, as a face that isn't fully reconstructed does. Its bare levels, the dipole and the work may therefore be far from a real surface's, and so may the line-up where the crystals hardly bond.", "The joined cell has rearranged, moving an atom of O in Mg₃Nb₆O₁₁ by 1.4 Å, and another search could end elsewhere.", "Alone, the slab of Mg₃Nb₆O₁₁ has rearranged, moving an atom of O by 1.5 Å. Its bare levels are that slab's, and the work is measured against it."]}, "run_times": ["structure search with the learned potential PET-MAD and D3 (248 atoms): 861 s on 16 vCPUs (Intel Xeon).", "r²SCAN+rVV10 potentials and edges of a bulk crystal in our DFT code (20 atoms): 6 s on 16 vCPUs (AMD EPYC).", "HSE06 band edges of a bulk crystal in our DFT code (20 atoms): 12 s on 16 vCPUs (AMD EPYC).", "r²SCAN+rVV10 relaxation of a slab in our DFT code, 8 runs (88 to 248 atoms): 54 to 1,916 s each on 16 vCPUs (AMD EPYC, Intel Xeon).", "r²SCAN+rVV10 single point of a slab in our DFT code, 3 runs (248 atoms): 336 to 493 s each on 60 vCPUs (AMD EPYC).", "r²SCAN+rVV10 single point of a slab in our DFT code, 4 runs (88 to 160 atoms): 55 to 322 s each on 16 vCPUs (AMD EPYC, Intel Xeon)."]}